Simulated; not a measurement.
{"formula": "Y5AgSn3", "space_group": "P6_3/mcm", "property": "a calculation that gave no result", "of": {"calculation": "magnetocrystalline anisotropy", "settings": {"functional": "r2SCAN", "self-consistent": false}}, "method": {"name": "magnetocrystalline anisotropy, for the crystal as relaxed in r²SCAN", "program": "dft"}, "caution": "The crystal's structure or ground state is in some doubt; see the notes after the results.", "structure": {"cell": {"a": 9.177, "c": 6.637}, "sites": [["Y", "4d", "1/3", "2/3", 0], ["Y", "6g", 0.2717, 0, 0.25], ["Ag", "2b", 0, 0, 0], ["Sn", "6g", 0.6173, 0, 0.25]], "relaxed_in": "r²SCAN", "starting_structure": "a guess, made by putting other elements into another crystal's structure, and relaxing or resizing it with learned potentials"}, "ground_state": {"method": "r²SCAN", "program": "dft", "energy_above_hull_meV_per_atom": 18, "magnetic_order": "ferromagnetic", "kind_of_order_is_decided_in_this_method": false}, "notes_on_the_results": {"notes": ["The anisotropy is not settled, since the spins' response to spin–orbit coupling could not be solved.", "The remaining notes are on the crystal's structure and ground state.", "The magnetic order is undecided, since the lowest states are too close to rank with confidence. DFT often gives a metal weak moments that the real one lacks, so this one's may not be real."]}, "run_times": {"this_calculation": ["r²SCAN single point with force-theorem magnetic anisotropy, stopped by an error (18 atoms, 96 k-points, spin-polarised): 1.8 min on 16 vCPUs (Intel Xeon)."]}}